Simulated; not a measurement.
{"series": "Pairs of Pt on a site of Si with a defect between the sites in silicon, at the charge 0", "what_changes": "the partner", "about": "These values are gathered from the members' own records, and the series may have further members that aren't given here. A pair of members is compared in the methods that have both. The methods disagree on it if two put it in opposite orders, each by more than any stated margin, and it's otherwise too close to tell if one is within that margin. Signs are counted likewise. A percentage is null where the mean size is within the margin. Agreement between methods doesn't show that they're right.", "quantities": [{"quantity": "the relaxation volume, in Å³", "methods_and_checks": ["Plane-wave PAW DFT, from supercells' stresses, with each method on its own lattice. Against measurements, and as a share of their mean size, HSE06 missed the volumes of 12 dopants in Si, Ge, GaAs and diamond by 20% on average, the pressure shifts of 16 levels in Si, Ge, GaAs and InP by 19%, and the traceless dipoles of 6 defects in Si and diamond by 26%, with every clear sign right. Most of those levels' shifts are largely the band's own. No other host was checked, and so no oxide or nitride."], "members": [{"member": "an interstitial F", "HSE06": 11.3, "DD-r²SCAN": 11.1, "r²SCAN": 11.3}, {"member": "an interstitial H", "HSE06": 1.1, "DD-r²SCAN": 1.3, "r²SCAN": 1.4}, {"member": "an interstitial Li", "HSE06": 4.1, "DD-r²SCAN": 4.3, "r²SCAN": 4.5}, {"member": "an interstitial Na", "HSE06": 12.7, "DD-r²SCAN": 12.8, "r²SCAN": 13.1}, {"member": "an interstitial O", "HSE06": 9.6, "DD-r²SCAN": 9.6, "r²SCAN": 9.8}], "agreement": {"margin": 0.7, "all methods": {"on_each_member's_sign": {"agree": 5, "disagree": 0}, "on_each_pair's_order": {"agree": 10, "disagree": 0}}, "DD-r²SCAN against HSE06": {"on_each_member's_sign": {"agree": 5, "disagree": 0}, "on_each_pair's_order": {"agree": 10, "disagree": 0}, "mean_difference": 0.06, "mean_absolute_difference_as_percent_of_the_mean_size": 1.8, "mean_absolute_difference_in_changes_between_members_as_percent_of_their_mean_size": 3.3}, "r²SCAN against HSE06": {"on_each_member's_sign": {"agree": 5, "disagree": 0}, "on_each_pair's_order": {"agree": 10, "disagree": 0}, "mean_difference": 0.26, "mean_absolute_difference_as_percent_of_the_mean_size": 3.4, "mean_absolute_difference_in_changes_between_members_as_percent_of_their_mean_size": 3.3}}}]}